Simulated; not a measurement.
{"formula": "AcOAt", "space_group": "P4/nmm", "property": "relaxed structure and formation energy", "method": {"name": "r²SCAN+rVV10", "program": "our DFT code", "known_error": "On layered crystals in our tests, it missed measured formation enthalpies by 0.08 eV per atom and volumes by 1.9% on average."}, "notes": ["A learned potential took the relaxation's first steps, and DFT finished it. No distortion of lower symmetry was looked for, except any that an order of spins or orbitals brings, so the crystal may be unstable against one.", "The values with spin–orbit coupling rest on a further run, with no atom moved. All the others leave it out. In our tests on six compounds, our DFT code and VASP differed by 0.01 eV per atom on average in the coupling's effect on the formation energy.", "The hull is built from a list of measured and predicted phases of these elements, in the same method. Most of those were relaxed by a learned potential and then loosely by DFT, which in a few left the potential's cell as it was.", "Our list of phases has no other structure of this formula, so none was compared.", "Nearly all the compounds of At from which the hull is built are copies of like elements' compounds, so a missing competing phase is likelier than usual.", "Spin–orbit coupling, left out unless a result names it, is strong in At. In our r²SCAN tests it raised four astatides' formation energies by 0.2 eV per At atom, lowered KAtF₄'s by as much, and narrowed the astatides' gaps by up to 0.9 eV.", "The gap in r²SCAN+rVV10 is typically 20 to 30% too narrow, by our tests.", "With spin–orbit coupling a gap in r²SCAN+rVV10 is usually too narrow, so it needn't be nearer the real one than the gap without."], "structure": {"origin_choice": 2, "cell": {"a": 4.321, "c": 9.51}, "sites": [["Ac", "2c", 0.25, 0.25, 0.1292], ["O", "2a", 0.75, 0.25, 0], ["At", "2c", 0.25, 0.25, 0.6602]], "relaxed_in": "r²SCAN+rVV10", "before_relaxation": {"source": "a guess, made by putting other elements into another crystal's structure, with its cell estimated from like compounds, by learned potentials and a fit to DFT's volumes", "space_group": "P4/nmm", "origin_choice": 2, "cell": {"a": 4.329, "c": 9.987}, "sites": [["Ac", "2c", 0.25, 0.25, 0.123], ["O", "2a", 0.75, 0.25, 0], ["At", "2c", 0.25, 0.25, 0.6626]]}}, "values": {"formation_energy_eV_per_atom": -2.972, "energy_above_hull_meV_per_atom": 0, "band_gap_eV": 3.77, "gap_is_direct": true, "least_direct_gap_eV": 3.77, "density_g_per_cm3": 8.48, "volume_Å3_per_atom": 29.59, "magnetic_order": "none", "formation_energy_with_spin_orbit_eV_per_atom": -2.899, "band_gap_with_spin_orbit_eV": 2.9, "least_direct_gap_with_spin_orbit_eV": 2.9, "dimensions_of_bonding": 2, "is_polar": false, "nearest_neighbours_Å": {"Ac–O": 2.49, "Ac–At": 3.65}, "neighbours": {"Ac": "4 O at 2.49 Å and 4 At at 3.65 Å [AcO₄At₄ square antiprism; 1 more At at 4.46 Å]", "O": "4 Ac at 2.49 Å", "At": "4 Ac at 3.65 Å"}, "shortest_distances_of_other_pairs_Å": {"Ac–Ac": 3.92}, "lowest_mixture_of_other_formulas": [{"formula": "Ac3O4At", "space_group": "P4/mmm", "share_of_atoms": 0.667, "formation_energy_eV_per_atom": -3.403, "structure_is_by_analogy": true}, {"formula": "AcAt3", "space_group": "Cmcm", "share_of_atoms": 0.333, "formation_energy_eV_per_atom": -1.55, "structure_is_by_analogy": true}], "energy_above_that_mixture_meV_per_atom": -187}, "notes_on_the_results": {"notes": ["Through its 4 O, Ac shares edges with 4 Ac, and corners with 4 Ac (Ac–O–Ac 121°). That count leaves out At.", "The strongest bonds, judged by their lengths, form layers, and the shortest contact between those is At–At at 4.31 Å.", "The formation energy is relative to fcc Ac, O₂ molecules and solid At₂ (a calculated form, as the solid has never been made).", "The relaxed crystal is itself among the listed phases, one built by analogy with a form of LaOI.", "Astatine and actinium have no stable isotopes, so this crystal is radioactive.", "No moments survive from a start with parallel spins.", "The band gap is direct, at Γ."]}, "run_times": {"relaxation_and_ground_state": ["The learned potential PET-MAD, first guess at the structure, which DFT may not use (6 atoms): 10 s on 4 vCPUs (AMD EPYC).", "Our DFT code, r²SCAN+rVV10 single point, 2 runs (6 atoms): 12 s (32 k-points) and 39 s (64 k-points, spin-polarised) on 4 vCPUs (Intel Xeon).", "Our DFT code, r²SCAN+rVV10 relaxation, 2 runs (6 atoms): 41 s (216 k-points, 2 steps) and 7.4 min (64 k-points, 25 steps) on 4 vCPUs (Intel Xeon).", "Our DFT code, r²SCAN+rVV10 single point with band energies, 2 runs (6 atoms, 64 k-points): 19 s (bands at 3 k-points) and 25 s (bands at 58 k-points) on 4 vCPUs (Intel Xeon).", "Our DFT code, r²SCAN+rVV10+SOC single point with band energies (6 atoms, 32 k-points, bands at 10 k-points): 69 s on 4 vCPUs (Intel Xeon).", "Our DFT code, r²SCAN+rVV10+SOC single point with band energies (6 atoms, 32 k-points, with a search for the band edges over many further k-points): 98 s on 16 vCPUs (Intel Xeon).", "Together these used 70 vCPU-minutes."]}}